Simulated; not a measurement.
{"material": "P2₁/c Pb₂O₃(10-1) on R-3m CuAlO₂(01-12)", "family": "junctions of semiconductors and insulators", "design": {"substrate": "CuAlO2", "film": "Pb2O3", "fit": 1}, "method": "One abrupt interface between two stoichiometric slabs in vacuum, at 0 K, with the film strained to the substrate. Indices are on the axes of each space group's standard setting. Each crystal was relaxed beforehand in r²SCAN+rVV10 in VASP. The learned potential PET-MAD ranked its faces and endings, and with D3 chose the arrangement, and but for magnetic metals and some other magnets set the film's thinning and inner displacements and each slab's far face, which DFT holds as they are. r²SCAN+rVV10 in our DFT code (PAW, 480 eV, dipole correction) relaxed up to 6 Å on each side of the interface, and the same atoms of each slab alone, for up to three pairs of endings. The values are those of the pair with the highest work of separation less the cost of its two cuts, which is the potential's less what the bare slabs gain in DFT. Band edges are those of the unstrained bulk crystals in HSE06, plus any spin–orbit shift from r²SCAN in VASP, lined up by the atoms' potentials in each slab's middle, and followed to the interface along any field there.", "check_against_measurements": {"summary": "The valence offsets were compared with published measurements on 103 pairs, whatever face was measured, and the conduction offsets on 40, many of them derived from measured gaps. They were 0.91 and 0.93 eV off (root mean square). Half of the valence offsets were within 0.38 eV, but 19 missed by over 1 eV, and the worst by 3.9 eV. Sorted afterwards, those with a face that is said to be made neutral by a partly filled plane, or with a warning of a field, did no better than predicting no change, and those with a gap of over 6 eV were about 1.2 eV off. The work and the dipole are unchecked. About a fifth of the library was added after this comparison: most of its magnets, ordered alloys and semimetals, every crystal of over 24 atoms, and those with Pr, Nd or a noble gas.", "properties": {"valence offset": {"bar": "missed, with a mean error in a change of 0.92 eV, against a bar of 0.35 and 1.76 for predicting no change", "least_change_taken_as_resolved": "0.95 eV"}, "conduction offset": {"bar": "missed, with a mean error in a change of 0.70 eV, against a bar of 0.35 and 1.42 for predicting no change", "least_change_taken_as_resolved": "0.95 eV"}}}, "known_limit": "Our DFT code often warns that a k-mesh, which is shifted off Γ, lacks the crystal's symmetry. For 107 bulk crystals with that warning, the HSE06 gaps were within 0.1 eV of VASP's. Its effect on the slabs is untested.", "warnings": ["Nothing tests how far the two crystals would react in time, or whether this interface could be grown. Other faces, endings or oxygen contents can give very different values."], "caution": "Some of these results are doubtful; see the notes after them.", "substrate": {"formula": "CuAlO2", "space_group": "R-3m", "lattice_lengths_A": [2.834, 2.834, 16.945], "face": "(01-12)", "cells_in_the_ending": 1, "outer_planes_before_relaxing": "O, CuAl at 0.5 Å, O at 1.0 Å, O at 2.4 Å", "on_the_relaxed_bare_face": "each element's outermost atom lies at a depth of 0.0 Å for O, 0.5 Å for Cu and 0.6 Å for Al", "hse06_gap_eV": 3.5, "r2scan_rvv10_gap_without_spin_orbit_coupling_eV": 2.24, "spin_orbit_coupling_included": true, "bare_ionisation_energy_eV": 5.93, "bare_electron_affinity_eV": 2.43}, "film": {"formula": "Pb2O3", "space_group": "P2_1/c", "lattice_lengths_A": [7.562, 5.659, 7.824], "face": "(10-1)", "cells_in_the_ending": 1, "outer_planes_before_relaxing": "O, O₂ at 0.5 Å, Pb₂ at 1.1 Å, Pb₂ at 1.5 Å", "on_the_relaxed_bare_face": "each element's outermost atom lies at a depth of 0.0 Å for O and 0.8 Å for Pb", "note": "The lattice lengths are the unstrained crystal's, and the bare levels the strained film's.", "hse06_gap_eV": 1.99, "r2scan_rvv10_gap_without_spin_orbit_coupling_eV": 1.41, "spin_orbit_coupling_included": true, "bare_ionisation_energy_eV": 6.49, "bare_electron_affinity_eV": 4.5}, "fit": "1 cell of Pb₂O₃(10-1) on 3 of CuAlO₂(01-12), with [010] along [01-1-1], in 50.0 Å² and 166 atoms; the film is strained by +3.9% and +0.1% in the plane and −1.1% along its normal", "values": {"valence_offset_eV": -0.71, "conduction_offset_eV": -2.22, "work_of_separation_J_per_m2": 1.23, "shortest_distance_across_A": 1.88, "interface_dipole_eV": -0.15, "alignment": "staggered (type II), with the lower conduction edge in Pb₂O₃ and the higher valence edge in CuAlO₂"}, "standard_errors": {}, "definitions": {"valence_offset_eV": "The film's valence edge less the substrate's.", "conduction_offset_eV": "The film's conduction edge less the substrate's.", "work_of_separation_J_per_m2": "The energy to part the interface into two relaxed slabs, with the film still strained.", "shortest_distance_across_A": "The shortest distance between an atom of the substrate and one of the film.", "interface_dipole_eV": "How far joining raises the film's levels against the substrate's, from where a common vacuum level puts them."}, "search": ["the learned potential PET-MAD, with D3's dispersion, relaxed 32 placings, and has a work of separation of 1.38 J/m² for this one", "CuAlO₂ ends, before relaxing and in one cell of its face, in O, CuAl at 0.5 Å, O at 1.0 Å, O at 2.4 Å", "Pb₂O₃ ends, before relaxing and in one cell of its face, in O, O₂ at 0.5 Å, Pb₂ at 1.1 Å, Pb₂ at 1.5 Å"], "other_endings": [], "bonding": "shortest distance across 1.88 Å (O–Al, the film's atom first); contacts within 1.17 times their covalent radii and 0.7 Å of both atoms' shortest: O–Al 4.0 per nm² at 1.88–1.92 Å, O–Cu 2.0 per nm² at 2.08 Å, Pb–O 2.0 per nm² at 2.46 Å", "structure": {"cell_A": [[0.0, 5.881, 0.0], [-8.503, 0.0, 0.0], [0.0, 0.0, 53.76]], "symbols": "O Cu Al O O Cu Al O O Cu Al O O Cu Al O O Cu Al O O Cu Al O O Cu Al O O Cu Al O O Cu Al O O Cu Al O O Cu Al O O Cu Al O O Cu Al O O Cu Al O O Cu Al O O Cu Al O O Cu Al O O Cu Al O O Cu Al O O Cu Al O O Cu Al O O Cu Al O O Cu Al O O Cu Al O O O O Pb Pb Pb Pb O O O O O O Pb Pb Pb Pb O O O O O O Pb Pb Pb Pb O O O O O O Pb Pb Pb Pb O O O O O O Pb Pb Pb Pb O O O O O O Pb Pb Pb Pb O O O O O O Pb Pb Pb Pb O O O", "substrate_atoms": 96, "positions_from_the_learned_potential_A": [[-4.25, 2.82, 6.96], [-4.25, 1.03, 7.45], [-5.67, 3.79, 7.52], [-4.25, 5.09, 7.87], [-5.67, 3.54, 9.36], [-5.67, 1.75, 9.83], [-4.25, 4.71, 9.8], [-5.67, 5.85, 10.3], [-4.25, 4.25, 11.65], [-4.25, 2.47, 12.16], [-5.67, 5.41, 12.16], [-4.25, 0.68, 12.68], [-5.67, 4.94, 14.0], [-5.67, 3.15, 14.52], [-4.25, 0.21, 14.52], [-5.67, 1.36, 15.04], [-4.25, 5.62, 16.36], [-4.25, 3.83, 16.88], [-5.67, 0.89, 16.88], [-4.25, 2.04, 17.4], [-5.67, 0.42, 18.72], [-5.67, 4.51, 19.24], [-4.25, 1.57, 19.24], [-5.67, 2.73, 19.72], [-4.26, 1.13, 21.08], [-4.22, 5.24, 21.63], [-5.65, 2.31, 21.57], [-4.26, 3.44, 22.06], [-5.72, 1.95, 23.46], [-5.75, 0.15, 23.84], [-4.25, 3.06, 24.0], [-5.69, 4.28, 24.37], [-1.42, 2.82, 6.96], [-1.42, 1.03, 7.45], [-2.83, 3.79, 7.52], [-1.42, 5.09, 7.87], [-2.84, 3.54, 9.36], [-2.83, 1.75, 9.83], [-1.42, 4.71, 9.8], [-2.83, 5.85, 10.3], [-1.42, 4.25, 11.65], [-1.42, 2.47, 12.16], [-2.83, 5.41, 12.16], [-1.42, 0.68, 12.68], [-2.83, 4.94, 14.0], [-2.83, 3.15, 14.52], [-1.42, 0.21, 14.52], [-2.83, 1.36, 15.04], [-1.42, 5.62, 16.36], [-1.42, 3.83, 16.88], [-2.83, 0.89, 16.88], [-1.42, 2.04, 17.4], [-2.83, 0.42, 18.72], [-2.83, 4.51, 19.24], [-1.42, 1.57, 19.24], [-2.83, 2.73, 19.74], [-1.41, 1.12, 21.08], [-1.44, 5.23, 21.65], [-2.82, 2.3, 21.64], [-1.4, 3.42, 22.06], [-2.83, 1.81, 23.47], [-2.81, 0.02, 23.92], [-1.42, 2.99, 24.09], [-2.81, 4.11, 24.2], [-7.09, 2.82, 6.96], [-7.09, 1.03, 7.45], [-0.0, 3.79, 7.52], [-7.09, 5.09, 7.87], [-0.0, 3.54, 9.36], [-8.5, 1.75, 9.83], [-7.09, 4.71, 9.8], [-0.0, 5.85, 10.3], [-7.09, 4.25, 11.65], [-7.09, 2.47, 12.16], [0.0, 5.41, 12.16], [-7.09, 0.68, 12.68], [-8.5, 4.94, 14.0], [0.0, 3.15, 14.52], [-7.09, 0.21, 14.52], [0.0, 1.36, 15.04], [-7.09, 5.62, 16.36], [-7.09, 3.83, 16.88], [-8.5, 0.89, 16.88], [-7.09, 2.04, 17.4], [0.0, 0.42, 18.72], [0.0, 4.51, 19.24], [-7.09, 1.57, 19.24], [-0.0, 2.73, 19.72], [-7.09, 1.16, 21.07], [-7.09, 5.27, 21.54], [-0.02, 2.3, 21.59], [-7.09, 3.49, 21.98], [-8.45, 1.91, 23.49], [-8.43, 0.09, 23.87], [-7.08, 3.23, 23.79], [-8.47, 4.2, 24.4], [-6.54, 3.9, 46.8], [-8.26, 1.05, 46.61], [-1.42, 4.11, 46.36], [-1.89, 2.03, 45.99], [-6.52, 2.01, 45.82], [-8.13, 4.93, 45.74], [-4.36, 4.8, 45.81], [-4.54, 2.56, 45.25], [-6.23, 0.05, 44.9], [-7.66, 3.04, 44.34], [-0.56, 5.81, 43.93], [-2.03, 2.65, 43.66], [-3.67, 5.39, 43.53], [-4.17, 1.71, 42.96], [-0.2, 1.81, 42.82], [-1.94, 4.68, 42.58], [-6.5, 4.72, 42.48], [-6.92, 1.07, 41.97], [-0.12, 3.77, 41.8], [-1.51, 0.72, 41.41], [-2.96, 3.66, 40.83], [-4.35, 0.84, 40.42], [-5.99, 4.01, 40.2], [-6.47, 1.79, 39.75], [-2.49, 1.76, 39.7], [-4.21, 4.76, 39.36], [-0.23, 4.73, 39.32], [-0.7, 2.5, 38.86], [-2.34, 5.68, 38.64], [-3.73, 2.86, 38.22], [-5.19, 5.8, 37.65], [-6.57, 2.75, 37.26], [-8.25, 5.45, 37.02], [-0.21, 1.8, 36.57], [-4.73, 1.82, 36.53], [-6.46, 4.7, 36.19], [-2.47, 4.72, 36.14], [-2.93, 1.07, 35.7], [-4.61, 3.77, 35.46], [-6.0, 0.72, 35.06], [-7.45, 3.66, 34.49], [-0.34, 0.84, 34.07], [-1.98, 4.01, 33.85], [-2.45, 1.79, 33.41], [-6.98, 1.76, 33.36], [-0.19, 4.76, 33.01], [-4.72, 4.73, 32.97], [-5.19, 2.5, 32.52], [-6.83, 5.68, 32.3], [-8.22, 2.86, 31.88], [-1.18, 5.8, 31.31], [-2.56, 2.75, 30.92], [-4.25, 5.45, 30.68], [-4.69, 1.8, 30.31], [-0.71, 1.83, 30.2], [-2.44, 4.7, 29.89], [-6.94, 4.77, 29.81], [-7.47, 1.09, 29.22], [-0.61, 3.78, 29.08], [-1.99, 0.73, 28.74], [-3.38, 3.64, 28.16], [-4.97, 0.66, 27.8], [-6.57, 3.93, 27.48], [-6.87, 1.69, 27.06], [-3.0, 1.73, 27.09], [-4.7, 4.64, 26.73], [-0.73, 4.63, 26.77], [-1.34, 2.57, 25.95], [-2.98, 5.78, 26.02], [-4.46, 2.64, 25.8]], "relaxed_positions_A": [[-4.25, 2.82, 6.96], [-4.25, 1.03, 7.45], [-5.67, 3.79, 7.52], [-4.25, 5.09, 7.87], [-5.67, 3.54, 9.36], [-5.67, 1.75, 9.83], [-4.25, 4.71, 9.8], [-5.67, 5.85, 10.3], [-4.25, 4.25, 11.65], [-4.25, 2.47, 12.16], [-5.67, 5.41, 12.16], [-4.25, 0.68, 12.68], [-5.67, 4.94, 14.0], [-5.67, 3.15, 14.52], [-4.25, 0.21, 14.52], [-5.67, 1.36, 15.04], [-4.25, 5.62, 16.36], [-4.25, 3.83, 16.88], [-5.67, 0.89, 16.88], [-4.25, 2.04, 17.4], [-5.67, 0.42, 18.72], [-5.67, 4.51, 19.24], [-4.25, 1.57, 19.24], [-5.66, 2.73, 19.73], [-4.26, 1.11, 21.09], [-4.23, 5.21, 21.6], [-5.66, 2.29, 21.58], [-4.26, 3.42, 22.08], [-5.73, 1.92, 23.47], [-5.75, 0.12, 23.85], [-4.26, 3.03, 24.0], [-5.7, 4.26, 24.38], [-1.42, 2.82, 6.96], [-1.42, 1.03, 7.45], [-2.83, 3.79, 7.52], [-1.42, 5.09, 7.87], [-2.84, 3.54, 9.36], [-2.83, 1.75, 9.83], [-1.42, 4.71, 9.8], [-2.83, 5.85, 10.3], [-1.42, 4.25, 11.65], [-1.42, 2.47, 12.16], [-2.83, 5.41, 12.16], [-1.42, 0.68, 12.68], [-2.83, 4.94, 14.0], [-2.83, 3.15, 14.52], [-1.42, 0.21, 14.52], [-2.83, 1.36, 15.04], [-1.42, 5.62, 16.36], [-1.42, 3.83, 16.88], [-2.83, 0.89, 16.88], [-1.42, 2.04, 17.4], [-2.83, 0.42, 18.72], [-2.83, 4.51, 19.24], [-1.42, 1.57, 19.24], [-2.83, 2.73, 19.76], [-1.42, 1.1, 21.09], [-1.44, 5.2, 21.62], [-2.83, 2.28, 21.63], [-1.4, 3.41, 22.09], [-2.84, 1.79, 23.48], [-2.81, -0.01, 23.91], [-1.42, 2.97, 24.08], [-2.82, 4.09, 24.25], [-7.09, 2.82, 6.96], [-7.09, 1.03, 7.45], [-0.0, 3.79, 7.52], [-7.09, 5.09, 7.87], [-0.0, 3.54, 9.36], [-8.5, 1.75, 9.83], [-7.09, 4.71, 9.8], [-0.0, 5.85, 10.3], [-7.09, 4.25, 11.65], [-7.09, 2.47, 12.16], [0.0, 5.41, 12.16], [-7.09, 0.68, 12.68], [-8.5, 4.94, 14.0], [0.0, 3.15, 14.52], [-7.09, 0.21, 14.52], [0.0, 1.36, 15.04], [-7.09, 5.62, 16.36], [-7.09, 3.83, 16.88], [-8.5, 0.89, 16.88], [-7.09, 2.04, 17.4], [0.0, 0.42, 18.72], [0.0, 4.51, 19.24], [-7.09, 1.57, 19.24], [-0.01, 2.73, 19.74], [-7.09, 1.15, 21.08], [-7.1, 5.25, 21.51], [-0.02, 2.29, 21.59], [-7.09, 3.47, 22.0], [-8.45, 1.88, 23.49], [-8.45, 0.07, 23.85], [-7.09, 3.21, 23.79], [-8.48, 4.19, 24.41], [-6.51, 3.9, 46.8], [-8.22, 1.05, 46.61], [-1.39, 4.12, 46.36], [-1.86, 2.04, 45.99], [-6.49, 2.01, 45.82], [-8.1, 4.94, 45.74], [-4.33, 4.81, 45.81], [-4.5, 2.57, 45.25], [-6.2, 0.05, 44.89], [-7.63, 3.04, 44.34], [-0.53, 5.81, 43.93], [-2.0, 2.66, 43.66], [-3.64, 5.4, 43.53], [-4.14, 1.71, 42.96], [-0.17, 1.81, 42.81], [-1.91, 4.68, 42.58], [-6.47, 4.73, 42.47], [-6.89, 1.08, 41.97], [-0.09, 3.78, 41.8], [-1.48, 0.72, 41.41], [-2.93, 3.66, 40.83], [-4.32, 0.85, 40.41], [-5.96, 4.02, 40.2], [-6.44, 1.79, 39.75], [-2.46, 1.76, 39.7], [-4.18, 4.77, 39.35], [-0.2, 4.73, 39.31], [-0.67, 2.51, 38.86], [-2.31, 5.68, 38.64], [-3.7, 2.87, 38.22], [-5.16, 5.81, 37.65], [-6.54, 2.75, 37.26], [-8.22, 5.46, 37.02], [-0.18, 1.8, 36.57], [-4.7, 1.82, 36.52], [-6.43, 4.7, 36.19], [-2.44, 4.72, 36.14], [-2.9, 1.07, 35.7], [-4.58, 3.78, 35.45], [-5.97, 0.72, 35.06], [-7.42, 3.66, 34.49], [-0.3, 0.85, 34.07], [-1.95, 4.02, 33.85], [-2.42, 1.79, 33.4], [-6.95, 1.76, 33.35], [-0.16, 4.77, 33.01], [-4.69, 4.73, 32.97], [-5.16, 2.51, 32.52], [-6.8, 5.68, 32.3], [-8.19, 2.87, 31.87], [-1.15, 5.81, 31.31], [-2.53, 2.75, 30.91], [-4.21, 5.48, 30.73], [-4.66, 1.8, 30.28], [-0.68, 1.84, 30.18], [-2.42, 4.71, 29.88], [-6.92, 4.76, 29.75], [-7.45, 1.07, 29.2], [-0.57, 3.79, 29.09], [-2.01, 0.75, 28.77], [-3.38, 3.66, 28.17], [-4.96, 0.67, 27.84], [-6.58, 3.94, 27.47], [-6.82, 1.69, 27.02], [-2.98, 1.74, 27.08], [-4.7, 4.65, 26.71], [-0.72, 4.63, 26.71], [-1.33, 2.56, 25.95], [-2.99, 5.8, 25.99], [-4.49, 2.62, 25.82]], "largest_force_eV_per_A": 0.037}, "notes_on_the_results": {"warnings": ["The joined cell has next to no gap in r²SCAN, so the offsets depend on how the states there are filled."]}, "run_times": ["structure search with the learned potential PET-MAD and D3 (166 atoms): 287 s on 16 vCPUs (AMD EPYC).", "r²SCAN+rVV10 potentials and edges of a bulk crystal in our DFT code, 2 runs (4 to 20 atoms): 5 to 25 s each on 16 vCPUs (AMD EPYC, Intel Xeon).", "HSE06 band edges of a bulk crystal in our DFT code (4 atoms): 6 s on 16 vCPUs (AMD EPYC).", "HSE06 band edges of a bulk crystal in our DFT code (20 atoms): 13 s on 60 vCPUs (AMD EPYC).", "r²SCAN+rVV10 relaxation of a slab in our DFT code, 3 runs (70 to 166 atoms): 64 to 487 s each on 16 vCPUs (Intel Xeon).", "r²SCAN+rVV10 single point of a slab in our DFT code, 3 runs (70 to 166 atoms): 68 to 309 s each on 16 vCPUs (Intel Xeon)."]}